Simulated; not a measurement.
{"property": "local vibrational modes of a defect", "host": "zinc-blende GaAs", "formula": "GaAs", "defect": "Cu on a site of Ga paired with Si on a site of Ga", "symbol": "Cu_Ga–Si_Ga", "charge": "-1", "space_group_of_the_host": "F-43m", "series": ["Local modes of Si on a site of Ga paired with another defect, in zinc-blende GaAs", "Local modes of Cu_Ga–Si_Ga in zinc-blende GaAs, by charge", "Local modes of Cu_Ga–Si_Ga(-1) across hosts"], "method": "Every value is calculated by DFT, and not measured, in the plane-wave PAW program VASP 6.6.1, and is in the meta-GGA r²SCAN unless it's under another method's name. The cell has 64 sites, on the lattice of r²SCAN in our DFT code, with a shifted 2×2×2 k-mesh, a cutoff of 500 eV and the PAW files As_GW, Cu_GW, Ga_d_GW and Si. Its charge has a uniform background, and its forces no correction for that. Each run began with a rough one in PBEsol, from neutral atoms, whose mismatch in charge can set off a BRMIX warning there. The form and spin that it starts from were the lowest at this charge in HSE06, in a search of many sites, shapes and spins in our DFT code, on an earlier build, in which this charge is stable for some Fermi levels. That leaves out states whose carrier spreads into the host's bands. Such a search misses a lower form in about 4% of cases. r²SCAN relaxed that start, and moved the light atom (Si#1) by ±0.02 Å along three axes. The other force constants began as the perfect supercell's in r²SCAN, with guessed springs for new bonds. Those that a local mode needs were then calculated, by further moves along it, until at least 95% of it lay along calculated moves. That analysis is by our own code. To compare methods, r²SCAN, the screened hybrid HSE06 and the GGAs PBEsol and RPBE were each set to relax the defect in a cell of 64 sites with one k-point, and to move it there along the highest of those modes, up to three (only the highest of a degenerate set), allowing for a small change in their shape. All keep that one lattice. Each method's own would change its values. There is no dispersion term, spin–orbit coupling, temperature or zero-point expansion of the lattice.", "lab_check": "For modes of heavier atoms, r²SCAN passed a check against 45 measured lines in semiconductors, with none in an oxide. It found no mode for one. Its harmonic values of the rest were 2.0% off on average and 9% at worst, and its changes between defects in one host were 8% off, with the right sign in 269 of the 270 that were over 3%. HSE06 was about 2% off, and PBEsol and RPBE 3 to 4% too low. Over both H and heavier atoms, 45 isotope shifts were 4.6% off. Most of the measured lines were read in abstracts, reviews and tables, and no mode in a gap of the host's bands was among them.", "known_error": "No larger cell was tried in this host. In silicon, a cell of this size with this k-mesh mostly gave wavenumbers up to 3% lower than one of 216 sites, and another structure for H beside Pt or Ag. Harder PAW files at 950 eV changed 115 defects' modes by 0.5% on average and 7% at most. Moving every atom changed three defects' by at most 0.2%. A mode near a band's edge can count as local in one cell and not in another, and one can be missed if it's weakly localised, above all in a gap, or if it lies mostly on a displaced neighbour. Under 1,000 cm⁻¹ HSE06's values, which come from its forces, are now and then rough. ", "definitions": "A local mode here lies outside the perfect crystal's phonon bands (over 1% above their top, or in a gap and 2.5% clear of them), and has at least 30% of its kinetic energy on the light atoms and their neighbours. The defect's other atoms may have modes of their own, which are given apart, and only where they were calculated and lie over 2% above the bands. The point group is that of the atoms within about 3 Å of the defect, to 0.05 Å. Modes that it makes degenerate are given as one, at their mean, since the cell's shape and its k-points can split them, and can lower the point group too. Wavenumbers are harmonic unless they're called anharmonic, and are for each element's commonest isotope. Whether a mode shows in infrared absorption or Raman scattering isn't calculated. A light atom's force constants and own wavenumbers are with every other atom held, along its three principal axes, and aren't lines of a spectrum. Its quartiles are those of the wavenumbers among which its kinetic energy along that axis is shared once all atoms move. Inside the host's bands these are rough, since they rest mostly on the perfect crystal's force constants, and are no sharp lines. A small v is a vacancy.", "structure_in_r²SCAN": {"shape": "One Cu lies on a 4-fold site of Ga, with 4 As at 2.35 to 2.36 Å. One Si lies on a 4-fold site of Ga, with 4 As at 2.37 to 2.41 Å. Those two atoms are 3.96 Å apart.", "point_group": "Cs", "atoms_Å": {"Si#1": "0.000 0.000 0.000", "As#2": "-1.413 1.413 -1.278", "As#3": "1.410 -1.410 -1.338", "As#4": "-1.368 -1.385 1.422", "As#5": "1.385 1.368 1.422", "Cu#6": "-2.798 2.798 0.043"}, "largest_force_left_eV/Å": 0.004}, "electrons_in_r²SCAN": {"net_spin_μB": 0, "least_gap_within_one_spin_at_the_k_point_eV": 1.22, "energies_of_other_net_spins_above_it_unrelaxed_with_64_sites_and_one_k_point_eV": {"2 μB": 1.26}}, "top_of_the_host's_phonon_bands_in_r²SCAN": "285 cm⁻¹, from the force constants of a perfect cell of 216 sites. Those lack the long-range field of the longest longitudinal optical waves, which may lie higher, or in a gap. Without that field a gap among the optical bands can also close, and a mode in it then isn't listed.", "local_modes": [{"r²SCAN_wavenumber_cm⁻¹": 382, "degeneracy": 1, "lies": "34% above the host's phonon bands", "shares_of_its_kinetic_energy": {"Si#1": 0.82, "As#2": 0.11, "As#3": 0.04}, "moves_for_a_longest_of_1": {"Si#1": "0.67 -0.67 0.31", "As#2": "-0.14 0.14 -0.11", "As#3": "-0.09 0.09 0.04", "As#4": "-0.02 0.05 -0.03", "As#5": "-0.05 0.02 -0.03"}, "changes_of_bonds_with_those_moves": {"Si#1–As#2": 1.19, "Si#1–As#3": -0.75, "Si#1–As#5": -0.22, "Si#1–As#4": -0.22}, "direction_of_Si#1's_move": "17° from a ⟨111⟩ direction", "isotopes_in_r²SCAN": [{"change": "³⁰Si in place of ²⁸Si at Si#1", "wavenumber_cm⁻¹": 372, "shift_cm⁻¹": -10.5}], "by_method_with_64_sites_and_one_k_point_cm⁻¹": {"r²SCAN": 379, "HSE06": 393, "PBEsol": 368, "RPBE": 383}, "methods'_range_as_%_of_their_mean": 6.7}, {"r²SCAN_wavenumber_cm⁻¹": 363, "degeneracy": 1, "lies": "27% above the host's phonon bands", "shares_of_its_kinetic_energy": {"Si#1": 0.81, "As#3": 0.08, "As#4": 0.04, "As#5": 0.04}, "moves_for_a_longest_of_1": {"Si#1": "-0.23 0.20 0.95", "As#2": "-0.02 0.02 -0.06", "As#3": "0.10 -0.10 -0.13", "As#4": "0.07 0.05 -0.11", "As#5": "-0.04 -0.06 -0.11"}, "changes_of_bonds_with_those_moves": {"Si#1–As#2": 0.32, "Si#1–As#3": 0.97, "Si#1–As#5": -0.66, "Si#1–As#4": -0.71}, "direction_of_Si#1's_move": "18° from a ⟨100⟩ direction", "isotopes_in_r²SCAN": [{"change": "³⁰Si in place of ²⁸Si at Si#1", "wavenumber_cm⁻¹": 353, "shift_cm⁻¹": -9.9}], "by_method_with_64_sites_and_one_k_point_cm⁻¹": {"r²SCAN": 364, "HSE06": 375, "PBEsol": 355, "RPBE": 364}, "methods'_range_as_%_of_their_mean": 5.4}, {"r²SCAN_wavenumber_cm⁻¹": 361, "degeneracy": 1, "lies": "26% above the host's phonon bands", "shares_of_its_kinetic_energy": {"Si#1": 0.81, "As#5": 0.08, "As#4": 0.07}, "moves_for_a_longest_of_1": {"Si#1": "-0.70 -0.71 -0.02", "As#2": "0.04 0.04 0.00", "As#3": "0.04 0.04 0.00", "As#4": "0.12 0.12 -0.08", "As#5": "0.12 0.12 0.09"}, "changes_of_bonds_with_those_moves": {"Si#1–As#5": 1.01, "Si#1–As#4": -0.98}, "direction_of_Si#1's_move": "1° from a ⟨110⟩ direction", "isotopes_in_r²SCAN": [{"change": "³⁰Si in place of ²⁸Si at Si#1", "wavenumber_cm⁻¹": 351, "shift_cm⁻¹": -9.9}], "by_method_with_64_sites_and_one_k_point_cm⁻¹": {"r²SCAN": 362, "HSE06": 368, "PBEsol": 352, "RPBE": 362}, "methods'_range_as_%_of_their_mean": 4.4}], "light_atoms_in_r²SCAN": [{"atom": "Si#1", "neighbours_Å": {"As#2": 2.372, "As#3": 2.401, "As#5": 2.41, "As#4": 2.41}, "principal_axes": [{"axis": "-0.67 0.67 -0.33", "force_constant_eV/Å²": 12.6, "own_wavenumber_cm⁻¹": 351, "quartiles_cm⁻¹": [380, 380, 380]}, {"axis": "-0.24 0.23 0.94", "force_constant_eV/Å²": 11.4, "own_wavenumber_cm⁻¹": 333, "quartiles_cm⁻¹": [360, 360, 360]}, {"axis": "0.70 0.71 0.01", "force_constant_eV/Å²": 11.3, "own_wavenumber_cm⁻¹": 331, "quartiles_cm⁻¹": [360, 360, 360]}]}], "bonds_by_method_with_64_sites_and_one_k_point_Å": {"mean from Si#1 to As#2, As#3, As#5 and As#4": {"r²SCAN": 2.399, "HSE06": 2.393, "PBEsol": 2.406, "RPBE": 2.394}}, "host_crystal": {"primitive_cell_Å": ["2.8340 -2.8341 0.0000", "-2.8340 0.0000 -2.8340", "2.8340 2.8341 0.0000"], "supercell_matrices": {"64 sites": [[2, 4, 2], [2, 0, 2], [2, 0, -2]]}}, "run_times": ["r²SCAN relaxation, force constants and local modes, in VASP, in the small cell, on a 2×2×2 k-mesh (64 atoms): 3,777 s on 32 vCPUs (Intel Xeon).", "r²SCAN relaxation and displacements, in VASP, in the small cell (64 atoms): 1,016 s on 16 vCPUs (AMD EPYC).", "HSE06 relaxation and displacements, in VASP, in the small cell (64 atoms): 1,972 s on 32 vCPUs (AMD EPYC).", "PBEsol relaxation and displacements, in VASP, in the small cell (64 atoms): 602 s on 16 vCPUs (Intel Xeon).", "RPBE relaxation and displacements, in VASP, in the small cell (64 atoms): 527 s on 16 vCPUs (AMD EPYC).", "r²SCAN single point at another spin, in VASP, in the small cell (64 atoms): 138 s on 32 vCPUs (AMD EPYC)."]}